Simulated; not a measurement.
{"formula": "LaY3O6", "space_group": "C2", "property": "Raman spectrum", "method": {"name": "harmonic modes at Γ, from force constants, Born charges and Raman tensors by perturbation theory in r²SCAN, with Placzek's formula for a powder's areas at 532 nm and 300 K, off resonance", "program": "The DFT code, with our own scripts for the modes, their symmetries and their areas", "known_error": "In our tests on 40 insulators, half of 110 measured Raman lines were met within 1.4%, and nine in ten within 7%; the line of largest area was the one that is measured strongest in 8 of 10 crystals (whose spectra we took from memory), and no efficiency was set against a measured one."}, "notes": ["Strongest means of largest area. Widths aren't calculated, and a narrow line may stand taller.", "Only a few kinds of bond are examined in naming a mode's motion, so it may also stretch others.", "The remaining notes are on the crystal's structure and ground state.", "The gap in r²SCAN is typically 20 to 30% too narrow, by our tests."], "caution": "Some of these results are doubtful; see the notes after them.", "values": {"lines_allowed_by_symmetry": 117, "strongest_line_cm-1": 358, "strongest_line_percent_of_area": 15, "strongest_line_efficiency_1e-9_per_cm_per_sr": 42, "total_efficiency_1e-9_per_cm_per_sr": 290, "lines": [{"frequency_cm-1": 90, "symmetry": "A", "area_percent_of_strongest": 2, "kinetic_energy_and_motion": "La 76%, Y 17%"}, {"frequency_cm-1": 98, "symmetry": "B", "area_percent_of_strongest": 1, "kinetic_energy_and_motion": "La 61%, Y 31%"}, {"frequency_cm-1": 103, "symmetry": "B", "area_percent_of_strongest": 3, "kinetic_energy_and_motion": "La 65%, Y 29%"}, {"frequency_cm-1": 104, "symmetry": "A", "area_percent_of_strongest": 3, "kinetic_energy_and_motion": "Y 58%, La 35%"}, {"frequency_cm-1": 107, "symmetry": "A", "area_percent_of_strongest": "<1", "kinetic_energy_and_motion": "La 55%, Y 39%"}, {"frequency_cm-1": 112, "symmetry": "B", "area_percent_of_strongest": 2, "kinetic_energy_and_motion": "La 59%, Y 35%"}, {"frequency_cm-1": 116, "symmetry": "B", "area_percent_of_strongest": "<1", "kinetic_energy_and_motion": "Y 77%, La 15%"}, {"frequency_cm-1": 117, "symmetry": "B", "area_percent_of_strongest": 2, "kinetic_energy_and_motion": "Y 61%, La 32%"}, {"frequency_cm-1": 118, "symmetry": "B", "area_percent_of_strongest": "<1", "kinetic_energy_and_motion": "Y 57%, La 34%"}, {"frequency_cm-1": 118, "symmetry": "A", "area_percent_of_strongest": 1, "kinetic_energy_and_motion": "Y 60%, La 31%"}, {"frequency_cm-1": 122, "symmetry": "A", "area_percent_of_strongest": "<1", "kinetic_energy_and_motion": "Y 80%"}, {"frequency_cm-1": 131, "symmetry": "A", "area_percent_of_strongest": "<1", "kinetic_energy_and_motion": "Y 86%"}, {"frequency_cm-1": 136, "symmetry": "B", "area_percent_of_strongest": "<1", "kinetic_energy_and_motion": "La 62%, Y 33%"}, {"frequency_cm-1": 138, "symmetry": "A", "area_percent_of_strongest": 20, "kinetic_energy_and_motion": "La 54%, Y 38%"}, {"frequency_cm-1": 146, "symmetry": "B", "area_percent_of_strongest": "<1", "kinetic_energy_and_motion": "Y 72%, La 23%"}, {"frequency_cm-1": 147, "symmetry": "A", "area_percent_of_strongest": 2, "kinetic_energy_and_motion": "Y 86%"}, {"frequency_cm-1": 151, "symmetry": "B", "area_percent_of_strongest": "<1", "kinetic_energy_and_motion": "Y 63%, La 32%"}, {"frequency_cm-1": 151, "symmetry": "A", "area_percent_of_strongest": 3, "kinetic_energy_and_motion": "Y 67%, La 26%"}, {"frequency_cm-1": 154, "symmetry": "B", "area_percent_of_strongest": "<1", "kinetic_energy_and_motion": "Y 67%, La 27%"}, {"frequency_cm-1": 155, "symmetry": "B", "area_percent_of_strongest": "<1", "kinetic_energy_and_motion": "Y 73%, La 22%"}, {"frequency_cm-1": 157, "symmetry": "B", "area_percent_of_strongest": "<1", "kinetic_energy_and_motion": "Y 75%, La 19%"}, {"frequency_cm-1": 160, "symmetry": "A", "area_percent_of_strongest": 1, "kinetic_energy_and_motion": "Y 79%, La 17%"}, {"frequency_cm-1": 164, "symmetry": "B", "area_percent_of_strongest": "<1", "kinetic_energy_and_motion": "Y 83%"}, {"frequency_cm-1": 171, "symmetry": "A", "area_percent_of_strongest": "<1", "kinetic_energy_and_motion": "Y 89%"}, {"frequency_cm-1": 173, "symmetry": "B", "area_percent_of_strongest": "<1", "kinetic_energy_and_motion": "Y 82%"}, {"frequency_cm-1": 174, "symmetry": "A", "area_percent_of_strongest": 4, "kinetic_energy_and_motion": "Y 78%"}, {"frequency_cm-1": 179, "symmetry": "B", "area_percent_of_strongest": "<1", "kinetic_energy_and_motion": "Y 88%"}, {"frequency_cm-1": 186, "symmetry": "B", "area_percent_of_strongest": "<1", "kinetic_energy_and_motion": "Y 83%"}, {"frequency_cm-1": 186, "symmetry": "A", "area_percent_of_strongest": 2, "kinetic_energy_and_motion": "Y 87%"}, {"frequency_cm-1": 190, "symmetry": "A", "area_percent_of_strongest": 1, "kinetic_energy_and_motion": "Y 84%"}, {"frequency_cm-1": 200, "symmetry": "A", "area_percent_of_strongest": "<1", "kinetic_energy_and_motion": "Y 47%, La 44%"}, {"frequency_cm-1": 207, "symmetry": "B", "area_percent_of_strongest": "<1", "kinetic_energy_and_motion": "Y 63%, La 19%, O 18%"}, {"frequency_cm-1": 212, "symmetry": "A", "area_percent_of_strongest": "<1", "kinetic_energy_and_motion": "Y 74%"}, {"frequency_cm-1": 213, "symmetry": "B", "area_percent_of_strongest": "<1", "kinetic_energy_and_motion": "Y 75%"}, {"frequency_cm-1": 215, "symmetry": "B", "area_percent_of_strongest": "<1", "kinetic_energy_and_motion": "Y 64%, La 23%"}, {"frequency_cm-1": 218, "symmetry": "B", "area_percent_of_strongest": 1, "kinetic_energy_and_motion": "Y 70%, O 17%"}, {"frequency_cm-1": 222, "symmetry": "A", "area_percent_of_strongest": "<1", "kinetic_energy_and_motion": "Y 80%"}, {"frequency_cm-1": 223, "symmetry": "B", "area_percent_of_strongest": "<1", "kinetic_energy_and_motion": "Y 75%"}, {"frequency_cm-1": 225, "symmetry": "A", "area_percent_of_strongest": "<1", "kinetic_energy_and_motion": "Y 76%"}, {"frequency_cm-1": 229, "symmetry": "A", "area_percent_of_strongest": "<1", "kinetic_energy_and_motion": "Y 81%"}, {"frequency_cm-1": 229, "symmetry": "B", "area_percent_of_strongest": "<1", "kinetic_energy_and_motion": "Y 77%"}, {"frequency_cm-1": 234, "symmetry": "A", "area_percent_of_strongest": "<1", "kinetic_energy_and_motion": "Y 83%, O 16%"}, {"frequency_cm-1": 265, "symmetry": "B", "area_percent_of_strongest": "<1", "kinetic_energy_and_motion": "O 77%, Y 22%; stretches Y–O"}, {"frequency_cm-1": 267, "symmetry": "A", "area_percent_of_strongest": "<1", "kinetic_energy_and_motion": "O 69%, Y 27%; stretches Y–O"}, {"frequency_cm-1": 269, "symmetry": "B", "area_percent_of_strongest": 1, "kinetic_energy_and_motion": "O 85%; stretches Y–O"}, {"frequency_cm-1": 273, "symmetry": "B", "area_percent_of_strongest": "<1", "kinetic_energy_and_motion": "Y 59%, O 27%"}, {"frequency_cm-1": 276, "symmetry": "B", "area_percent_of_strongest": "<1", "kinetic_energy_and_motion": "Y 73%, O 15%"}, {"frequency_cm-1": 279, "symmetry": "A", "area_percent_of_strongest": "<1", "kinetic_energy_and_motion": "Y 64%, O 26%"}, {"frequency_cm-1": 285, "symmetry": "A", "area_percent_of_strongest": "<1", "kinetic_energy_and_motion": "O 91%; stretches Y–O"}, {"frequency_cm-1": 285, "symmetry": "B", "area_percent_of_strongest": 1, "kinetic_energy_and_motion": "O 75%, Y 21%; stretches Y–O"}, {"frequency_cm-1": 289, "symmetry": "B", "area_percent_of_strongest": 1, "kinetic_energy_and_motion": "O 88%; stretches Y–O"}, {"frequency_cm-1": 293, "symmetry": "B", "area_percent_of_strongest": 2, "kinetic_energy_and_motion": "O 85%; stretches Y–O"}, {"frequency_cm-1": 294, "symmetry": "A", "area_percent_of_strongest": 1, "kinetic_energy_and_motion": "O 87%; stretches Y–O"}, {"frequency_cm-1": 295, "symmetry": "B", "area_percent_of_strongest": 2, "kinetic_energy_and_motion": "O 81%, Y 16%"}, {"frequency_cm-1": 297, "symmetry": "A", "area_percent_of_strongest": 3, "kinetic_energy_and_motion": "O 85%"}, {"frequency_cm-1": 300, "symmetry": "A", "area_percent_of_strongest": 10, "kinetic_energy_and_motion": "O 93%; stretches Y–O"}, {"frequency_cm-1": 300, "symmetry": "B", "area_percent_of_strongest": 7, "kinetic_energy_and_motion": "O 92%"}, {"frequency_cm-1": 301, "symmetry": "A", "area_percent_of_strongest": 5, "kinetic_energy_and_motion": "O 92%"}, {"frequency_cm-1": 303, "symmetry": "B", "area_percent_of_strongest": 4, "kinetic_energy_and_motion": "O 92%; stretches Y–O"}, {"frequency_cm-1": 306, "symmetry": "A", "area_percent_of_strongest": 8, "kinetic_energy_and_motion": "O 94%"}, {"frequency_cm-1": 308, "symmetry": "A", "area_percent_of_strongest": 5, "kinetic_energy_and_motion": "O 96%; stretches Y–O"}, {"frequency_cm-1": 309, "symmetry": "B", "area_percent_of_strongest": 7, "kinetic_energy_and_motion": "O 90%"}, {"frequency_cm-1": 315, "symmetry": "B", "area_percent_of_strongest": 1, "kinetic_energy_and_motion": "O 93%"}, {"frequency_cm-1": 317, "symmetry": "B", "area_percent_of_strongest": 13, "kinetic_energy_and_motion": "O 92%; stretches Y–O"}, {"frequency_cm-1": 319, "symmetry": "A", "area_percent_of_strongest": 6, "kinetic_energy_and_motion": "O 93%; stretches Y–O"}, {"frequency_cm-1": 321, "symmetry": "B", "area_percent_of_strongest": 16, "kinetic_energy_and_motion": "O 94%; stretches Y–O"}, {"frequency_cm-1": 325, "symmetry": "A", "area_percent_of_strongest": 5, "kinetic_energy_and_motion": "O 95%"}, {"frequency_cm-1": 328, "symmetry": "B", "area_percent_of_strongest": 6, "kinetic_energy_and_motion": "O 92%; stretches Y–O"}, {"frequency_cm-1": 329, "symmetry": "B", "area_percent_of_strongest": 1, "kinetic_energy_and_motion": "O 94%; stretches Y–O"}, {"frequency_cm-1": 330, "symmetry": "A", "area_percent_of_strongest": 2, "kinetic_energy_and_motion": "O 95%; stretches Y–O"}, {"frequency_cm-1": 332, "symmetry": "A", "area_percent_of_strongest": 3, "kinetic_energy_and_motion": "O 93%; stretches Y–O"}, {"frequency_cm-1": 333, "symmetry": "A", "area_percent_of_strongest": 3, "kinetic_energy_and_motion": "O 96%; stretches Y–O"}, {"frequency_cm-1": 333, "symmetry": "B", "area_percent_of_strongest": 6, "kinetic_energy_and_motion": "O 92%; stretches Y–O"}, {"frequency_cm-1": 339, "symmetry": "B", "area_percent_of_strongest": 5, "kinetic_energy_and_motion": "O 88%; stretches Y–O"}, {"frequency_cm-1": 342, "symmetry": "A", "area_percent_of_strongest": 4, "kinetic_energy_and_motion": "O 92%"}, {"frequency_cm-1": 346, "symmetry": "B", "area_percent_of_strongest": 84, "kinetic_energy_and_motion": "O 92%; stretches Y–O"}, {"frequency_cm-1": 347, "symmetry": "A", "area_percent_of_strongest": 27, "kinetic_energy_and_motion": "O 92%; stretches Y–O"}, {"frequency_cm-1": 355, "symmetry": "A", "area_percent_of_strongest": 24, "kinetic_energy_and_motion": "O 93%; stretches Y–O"}, {"frequency_cm-1": 358, "symmetry": "B", "area_percent_of_strongest": 91, "kinetic_energy_and_motion": "O 92%; stretches Y–O"}, {"frequency_cm-1": 358, "symmetry": "A", "area_percent_of_strongest": 100, "kinetic_energy_and_motion": "O 92%; stretches Y–O"}, {"frequency_cm-1": 360, "symmetry": "A", "area_percent_of_strongest": 10, "kinetic_energy_and_motion": "O 93%; stretches Y–O"}, {"frequency_cm-1": 366, "symmetry": "A", "area_percent_of_strongest": 14, "kinetic_energy_and_motion": "O 93%; stretches Y–O"}, {"frequency_cm-1": 366, "symmetry": "B", "area_percent_of_strongest": 27, "kinetic_energy_and_motion": "O 95%"}, {"frequency_cm-1": 371, "symmetry": "B", "area_percent_of_strongest": 16, "kinetic_energy_and_motion": "O 96%; stretches Y–O"}, {"frequency_cm-1": 380, "symmetry": "A", "area_percent_of_strongest": 2, "kinetic_energy_and_motion": "O 94%; stretches Y–O"}, {"frequency_cm-1": 384, "symmetry": "A", "area_percent_of_strongest": "<1", "kinetic_energy_and_motion": "O 94%; stretches Y–O"}, {"frequency_cm-1": 387, "symmetry": "B", "area_percent_of_strongest": 1, "kinetic_energy_and_motion": "O 97%; stretches Y–O"}, {"frequency_cm-1": 389, "symmetry": "B", "area_percent_of_strongest": 4, "kinetic_energy_and_motion": "O 96%; stretches Y–O"}, {"frequency_cm-1": 396, "symmetry": "A", "area_percent_of_strongest": 4, "kinetic_energy_and_motion": "O 97%; stretches Y–O"}, {"frequency_cm-1": 408, "symmetry": "A", "area_percent_of_strongest": "<1", "kinetic_energy_and_motion": "O 97%; stretches Y–O"}, {"frequency_cm-1": 410, "symmetry": "B", "area_percent_of_strongest": 7, "kinetic_energy_and_motion": "O 97%; stretches Y–O"}, {"frequency_cm-1": 410, "symmetry": "A", "area_percent_of_strongest": 2, "kinetic_energy_and_motion": "O 97%; stretches Y–O"}, {"frequency_cm-1": 413, "symmetry": "B", "area_percent_of_strongest": 12, "kinetic_energy_and_motion": "O 97%; stretches Y–O"}, {"frequency_cm-1": 418, "symmetry": "B", "area_percent_of_strongest": "<1", "kinetic_energy_and_motion": "O 96%; stretches Y–O"}, {"frequency_cm-1": 421, "symmetry": "A", "area_percent_of_strongest": 1, "kinetic_energy_and_motion": "O 98%; stretches Y–O"}, {"frequency_cm-1": 428, "symmetry": "B", "area_percent_of_strongest": 2, "kinetic_energy_and_motion": "O 98%; stretches Y–O"}, {"frequency_cm-1": 431, "symmetry": "B", "area_percent_of_strongest": 2, "kinetic_energy_and_motion": "O 98%; stretches Y–O"}, {"frequency_cm-1": 434, "symmetry": "A", "area_percent_of_strongest": 8, "kinetic_energy_and_motion": "O 99%; stretches Y–O"}, {"frequency_cm-1": 437, "symmetry": "B", "area_percent_of_strongest": 4, "kinetic_energy_and_motion": "O 99%; stretches Y–O"}, {"frequency_cm-1": 447, "symmetry": "A", "area_percent_of_strongest": "<1", "kinetic_energy_and_motion": "O 98%; stretches Y–O"}, {"frequency_cm-1": 456, "symmetry": "B", "area_percent_of_strongest": 2, "kinetic_energy_and_motion": "O 98%; stretches Y–O"}, {"frequency_cm-1": 461, "symmetry": "B", "area_percent_of_strongest": 4, "kinetic_energy_and_motion": "O 99%; stretches Y–O"}, {"frequency_cm-1": 498, "symmetry": "A", "area_percent_of_strongest": "<1", "kinetic_energy_and_motion": "O 94%"}, {"frequency_cm-1": 503, "symmetry": "A", "area_percent_of_strongest": "<1", "kinetic_energy_and_motion": "O 94%; stretches Y–O"}, {"frequency_cm-1": 513, "symmetry": "B", "area_percent_of_strongest": 1, "kinetic_energy_and_motion": "O 95%; stretches Y–O"}, {"frequency_cm-1": 514, "symmetry": "B", "area_percent_of_strongest": "<1", "kinetic_energy_and_motion": "O 95%; stretches Y–O"}, {"frequency_cm-1": 536, "symmetry": "B", "area_percent_of_strongest": "<1", "kinetic_energy_and_motion": "O 94%; stretches Y–O"}, {"frequency_cm-1": 540, "symmetry": "B", "area_percent_of_strongest": "<1", "kinetic_energy_and_motion": "O 94%; stretches Y–O"}, {"frequency_cm-1": 540, "symmetry": "A", "area_percent_of_strongest": "<1", "kinetic_energy_and_motion": "O 95%; stretches Y–O and La–O"}, {"frequency_cm-1": 541, "symmetry": "A", "area_percent_of_strongest": "<1", "kinetic_energy_and_motion": "O 100%; stretches Y–O"}, {"frequency_cm-1": 550, "symmetry": "A", "area_percent_of_strongest": 2, "kinetic_energy_and_motion": "O 99%; stretches Y–O"}, {"frequency_cm-1": 552, "symmetry": "A", "area_percent_of_strongest": "<1", "kinetic_energy_and_motion": "O 98%; stretches Y–O"}, {"frequency_cm-1": 563, "symmetry": "A", "area_percent_of_strongest": "<1", "kinetic_energy_and_motion": "O 95%; stretches Y–O"}, {"frequency_cm-1": 569, "symmetry": "B", "area_percent_of_strongest": 7, "kinetic_energy_and_motion": "O 96%; stretches Y–O"}, {"frequency_cm-1": 572, "symmetry": "B", "area_percent_of_strongest": 11, "kinetic_energy_and_motion": "O 96%; stretches Y–O"}, {"frequency_cm-1": 574, "symmetry": "A", "area_percent_of_strongest": "<1", "kinetic_energy_and_motion": "O 96%; stretches Y–O"}, {"frequency_cm-1": 577, "symmetry": "A", "area_percent_of_strongest": 10, "kinetic_energy_and_motion": "O 96%; stretches Y–O"}], "optical_modes_by_where_symmetry_allows_them": {"Raman and infrared": "57A + 60B"}, "mean_electronic_permittivity": 3.83}, "structure": {"cell": {"a": 15.293, "b": 10.789, "c": 10.785, "beta": 134.85}, "sites": [["La", "2a", 0, 0, 0], ["La", "2a", 0, 0.4939, 0], ["La", "4c", 0.03, 0.7764, 0.2831], ["Y", "2b", 0, 0.0609, 0.5], ["Y", "2b", 0, 0.5543, 0.5], ["Y", "4c", 0.0344, 0.2758, 0.7812], ["Y", "4c", 0.2415, 0.2789, 0.7386], ["Y", "4c", 0.2485, 0.5261, 0.9667], ["Y", "4c", 0.2487, 0.0262, 0.5339], ["Y", "4c", 0.2497, 0.2742, 0.249], ["O", "4c", 0.1056, 0.4049, 0.7045], ["O", "4c", 0.114, 0.1517, 0.0087], ["O", "4c", 0.1152, 0.1755, 0.4747], ["O", "4c", 0.1156, 0.9096, 0.5266], ["O", "4c", 0.1232, 0.3699, 0.2684], ["O", "4c", 0.1227, 0.6482, 0.2189], ["O", "4c", 0.123, 0.6698, 0.7568], ["O", "4c", 0.1317, 0.8761, 0.993], ["O", "4c", 0.1519, 0.1361, 0.7811], ["O", "4c", 0.1534, 0.6302, 0.5256], ["O", "4c", 0.1565, 0.4112, 0.0219], ["O", "4c", 0.1591, 0.9171, 0.2917]], "relaxed_in": "r²SCAN", "starting_structure": "a guess, made by putting other elements into another crystal's structure, and relaxing or resizing it with learned potentials"}, "ground_state": {"method": "r²SCAN", "program": "dft", "energy_above_hull_meV_per_atom": 22, "magnetic_order": "none"}, "notes_on_the_results": {"notes": ["The line at 358 cm⁻¹ is 91% as strong as the strongest, so a small error could make them change places.", "A spectrum might not resolve the strongest and the lines at 357.5 and 360.3 cm⁻¹. As one line, they would have an efficiency of 85.1 × 10⁻⁹ per cm and steradian, but only vibrations that symmetry makes equal count as one line here.", "In the vibration at 358 cm⁻¹, with the largest move of an atom taken as 0.1 Å, the first-order changes of length include −0.07 to +0.12 Å for Y–O (2.24 to 2.40 Å long, and changing most at 2.24) and −0.06 to +0.05 Å for La–O (2.34 to 2.46 Å long, and changing most at 2.45).", "For the three strongest lines, the sites with at least 15% of the kinetic energy are: O8 (15%) in the A line at 358 cm⁻¹; O2 (22%) in the B line at 358 cm⁻¹; O7 (17%) in the B line at 346 cm⁻¹. An element's sites are numbered in the structure's order.", "Polar modes are given at their transverse frequencies, with only the Raman area that is scattered within about 15 cm⁻¹ of those. Their longitudinal and oblique waves scatter at other frequencies, up to 603 cm⁻¹, and are left out of the lines, the total and the shares.", "A separate calculation of its harmonic spectrum, by frozen waves, found no imaginary mode at its own wavevectors."]}, "run_times": {"this_property": ["r²SCAN DFPT Γ-point phonons, permittivity and Born charges with their ground state (40 atoms, 24 k-points, further k-points of its own for the field's response): 4.6 min on 16 vCPUs (AMD EPYC).", "r²SCAN DFPT Raman tensors and χ⁽²⁾ with their ground state (40 atoms, 2×2×2 k-mesh, further k-points of its own for the field's response): 4.1 min on 16 vCPUs (AMD EPYC).", "Together these used 2.3 vCPU-hours."]}}